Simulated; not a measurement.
{"formula": "Rh2Be7", "space_group": "Cmcm", "property": "plasma frequency and Fermi velocity", "method": {"name": "r²SCAN", "program": "The DFT code and BoltzTraP2 26.3.1", "known_error": "In our tests on 28 metals, its plasma frequencies missed the measured ones by 13% in the median and were mostly too high, most of all in the magnets Fe and FeSn, at 1.7 and 2.6 times the measured."}, "notes": ["BoltzTraP2 interpolated the bands from 604 irreducible k-points. The sums over the Fermi surface are at 300 K, without spin–orbit coupling. The plasma frequency is Drude's, unscreened. All electrons are taken to have one mean free path λ, which isn't calculated. Correlations that make electrons heavier are left out."], "structure": {"cell": {"a": 7.181, "b": 4.199, "c": 10.599}, "sites": [["Rh", "8f", 0, 0.1719, 0.1176], ["Be", "4c", 0, 0.6774, 0.25], ["Be", "8g", 0.2445, 0.4181, 0.25], ["Be", "16h", 0.1589, 0.3208, 0.5766]], "relaxed_in": "r²SCAN", "starting_structure": "a guess, made by putting other elements into another crystal's structure, and relaxing or resizing it with learned potentials"}, "values": {"plasma_frequency_eV": 4.83, "rms_fermi_velocity_1e5_m_per_s": 4.97, "resistivity_times_mean_free_path_1e-16_ohm_m2": 11.5, "lowest_plasma_frequency_eV": 3.51, "highest_plasma_frequency_eV": 5.46, "resistivity_times_mean_free_path_along_best_axis_1e-16_ohm_m2": 9.24, "resistivity_times_mean_free_path_along_worst_axis_1e-16_ohm_m2": 19.0}, "ground_state": {"method": "r²SCAN", "program": "dft", "energy_above_hull_meV_per_atom": 0, "magnetic_order": "none"}, "notes_on_the_results": {"notes": ["The plasma frequency is 5.46 eV along a, 5.28 along b and 3.51 along c, with a root mean square of 4.83. On their own k-mesh, these sums have 0.32 states per eV and atom at the Fermi level.", "The resistivity times λ is 9.24 × 10⁻¹⁶ Ω m² along a, 10.1 along b and 19.0 along c, with a harmonic mean of 11.5."]}, "run_times": {"this_property": ["r²SCAN single point with band energies, 5 runs (18 atoms, 300 k-points): from 9 s (bands at 108 k-points) to 17 s (bands at 604 k-points) on 16 vCPUs (Intel Xeon), summing to 66 s.", "BoltzTraP2, band interpolation and Boltzmann transport, 3 runs (18 atoms, 8 bands): from 5 s (108 irreducible k-points) to 7 s (604 irreducible k-points) on 4 vCPUs (AMD EPYC), summing to 18 s.", "Together these used 19 vCPU-minutes."]}}